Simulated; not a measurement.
{"formula": "Al2AsS4", "space_group": "P4/nnc", "property": "effective masses", "method": {"name": "r²SCAN without spin–orbit coupling or phonons, as the bare bands' conductivity masses, averaged over each edge's carriers at 300 K", "program": "The DFT code and BoltzTraP2 26.3.1", "known_error": "In our tests against HSE06 with spin–orbit coupling, r²SCAN's mean masses were 8% off for the electrons of 12 semiconductors and 13% off for the holes of nine, which were mostly too light."}, "notes": ["A carrier's mass is the harmonic mean over directions.", "The distance to the next band is the least at one k-point, among the states within 0.1 eV of the edge.", "Coordinates of k are in the reciprocal axes of the conventional cell.", "The remaining notes are on the crystal's structure and ground state.", "The gap in r²SCAN is typically 20 to 30% too narrow, by our tests."], "structure": {"origin_choice": 2, "cell": {"a": 7.236, "c": 11.973}, "sites": [["Al", "4c", 0.25, 0.75, 0.75], ["Al", "4d", 0.25, 0.75, 0], ["As", "4e", 0.25, 0.25, 0.1377], ["S", "16k", 0.0756, 0.5923, 0.6261]], "relaxed_in": "r²SCAN", "starting_structure": "a guess, made by putting other elements into another crystal's structure, and relaxing or resizing it with learned potentials"}, "values": {"electron_mass_mₑ": 2.8, "electron_masses_by_direction_mₑ": {"in the ab plane": 2.1, "along c": 8.3}, "electron_density_of_states_mass_mₑ": 5.9, "effective_density_of_conduction_states_at_300_K_per_cm3": 3.6e+20, "conduction_bottom_at": "near k = (0.16, 0.16, 0.05)", "distance_to_the_next_conduction_band_eV": 0.0, "hole_mass_mₑ": 2.9, "hole_masses_by_direction_mₑ": {"in the ab plane": 2.6, "along c": 3.7}, "hole_density_of_states_mass_mₑ": 6.6, "effective_density_of_valence_states_at_300_K_per_cm3": 4.3e+20, "valence_top_at": "near k = (0.17, 0, 0)", "distance_to_the_next_valence_band_eV": 0.0}, "ground_state": {"method": "r²SCAN", "program": "dft", "energy_above_hull_meV_per_atom": 61, "magnetic_order": "none"}, "run_times": {"this_property": ["r²SCAN single point with band energies, 6 runs (28 atoms, 16 k-points): from 11 s (bands at 18 k-points) to 1.9 min (bands at 320 k-points) on 16 vCPUs (AMD EPYC), summing to 5.3 min.", "r²SCAN single point with band energies (28 atoms, 16 k-points, bands at 1 k-point): 17 s on 4 vCPUs (AMD EPYC).", "BoltzTraP2, band interpolation and Boltzmann transport (28 atoms, 10 bands, 575 irreducible k-points): 9 s on 4 vCPUs (AMD EPYC).", "Together these used 86 vCPU-minutes."]}}